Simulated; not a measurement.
{"series": "Ideal strengths of NiAs-type AuSn", "what_changes": "the load", "about": "These values are gathered from the members' own records, and the series may have further members that aren't given here. A pair of members is compared in the methods that have both. The methods disagree on it if two put it in opposite orders, each by more than any stated margin, and it's otherwise too close to tell if one is within that margin. Signs are counted likewise. A percentage is null where the mean size is within the margin. Agreement between methods doesn't show that they're right.", "quantities": [{"quantity": "the peak stress, in GPa", "methods_and_checks": [{"for": ["tension along [0 0 0 1]", "tension along [1 0 -1 0]", "tension along [2 -1 -1 0]"], "about": "The ideal strength is the first peak of the true stress against the engineering strain, along a path that keeps the cell's periodicity and the symmetry that the load leaves. It is an upper bound for a crystal with no defects, and real ones usually fail far below it. Each functional followed its own path in VASP 6.6.1 (a patched build). On the cases calculated so far, the main method missed its check against published measurements, most of them taken from abstracts or at second hand: the limit in tension should be at least the strength of the best whiskers, nanowires and sheets, and was 2.4 times that at the median of 31 axes. But it was over 10% below in 5, mostly fcc metals along [1 1 0], whose measurements are themselves doubtful. Over all, the order was right in 84% of the pairs whose measurements differ by over 30%."}, {"for": ["shear on (0 0 0 1) along [1 -1 0 0]", "shear on (0 0 0 1) along [2 -1 -1 0]", "shear on (1 0 -1 0) along [-1 2 -1 0]"], "about": "The ideal strength is the first peak of the true stress against the engineering strain, along a path that keeps the cell's periodicity and the symmetry that the load leaves. It is an upper bound for a crystal with no defects, and real ones usually fail far below it. Each functional followed its own path in VASP 6.6.1 (a patched build). On the cases calculated so far, the main method missed its check against published measurements, most of them taken from abstracts or at second hand: a crystal's lowest limit in shear differed from the stress at an indenter's first pop-in by 38% (1.9 GPa) at the median of 22 crystals, and was the higher in 12, and the order was right in 83% of the pairs whose measurements differ by over 30%."}], "members": [{"member": "tension along [0 0 0 1]", "r2SCAN": 3.97, "PBEsol": 4.65, "RPBE": 2.92}, {"member": "tension along [1 0 -1 0]", "note": "In r²SCAN the path becomes unstable at about 13.7% strain and 5.97 GPa, which is 81% of its highest stress, by a soft phonon at q = (0.5, 0, 0). Beyond that the crystal would leave this path. It may fail there, or turn into a less symmetric form that carries more, which wasn't followed.", "r2SCAN": 7.36, "PBEsol": 7.08, "RPBE": 5.2}, {"member": "tension along [2 -1 -1 0]", "note": "In r²SCAN the path becomes unstable at about 10.2% strain and 4.43 GPa, which is 57% of its highest stress, by a soft phonon at q = (0.5, 0, 0). Beyond that the crystal would leave this path. It may fail there, or turn into a less symmetric form that carries more, which wasn't followed. In r²SCAN the structure changes abruptly, or the stress dips, just past 15.0% strain and 5.48 GPa, so its highest stress may be another form's. In RPBE the structure changes abruptly, or the stress dips, just past 15.0% strain and 4.02 GPa, so its highest stress may be another form's.", "PBEsol": 9.03}, {"member": "shear on (0 0 0 1) along [1 -1 0 0]", "r2SCAN": 2.69, "PBEsol": 3.37, "RPBE": 2.11}, {"member": "shear on (0 0 0 1) along [2 -1 -1 0]", "note": "In r²SCAN the path becomes unstable at very roughly 15.0% strain and 3.34 GPa, which is 86% of its highest stress, by a long elastic wave that runs along about (-0.1, 0, 1) in x, y and z and moves the atoms along (0, -1, 0), or else by a phonon at Γ, which is imaginary in the same test. The tests place it only between 3.22 and 3.61 GPa. Beyond that the crystal would leave this path. It may fail there, or turn into a less symmetric form that carries more, which wasn't followed.", "r2SCAN": 3.9, "PBEsol": 4.87, "RPBE": 2.98}, {"member": "shear on (1 0 -1 0) along [-1 2 -1 0]", "note": "In r²SCAN the path becomes unstable at about 30.1% strain and 3.19 GPa, which is 98% of its highest stress, by a soft phonon at q = (0.667, -0.333, 0). Beyond that the crystal would leave this path. It may fail there, or turn into a less symmetric form that carries more, which wasn't followed. In RPBE the structure changes abruptly, or the stress dips, just past 21.0% strain and 1.81 GPa, so its highest stress may be another form's.", "r2SCAN": 3.24, "PBEsol": 3.18, "RPBE": 2.24}]}, {"quantity": "the strain at the peak, in per cent", "methods_and_checks": [{"for": ["tension along [0 0 0 1]", "tension along [1 0 -1 0]", "tension along [2 -1 -1 0]"], "about": "The ideal strength is the first peak of the true stress against the engineering strain, along a path that keeps the cell's periodicity and the symmetry that the load leaves. It is an upper bound for a crystal with no defects, and real ones usually fail far below it. Each functional followed its own path in VASP 6.6.1 (a patched build). On the cases calculated so far, the main method missed its check against published measurements, most of them taken from abstracts or at second hand: the limit in tension should be at least the strength of the best whiskers, nanowires and sheets, and was 2.4 times that at the median of 31 axes. But it was over 10% below in 5, mostly fcc metals along [1 1 0], whose measurements are themselves doubtful. Over all, the order was right in 84% of the pairs whose measurements differ by over 30%."}, {"for": ["shear on (0 0 0 1) along [1 -1 0 0]", "shear on (0 0 0 1) along [2 -1 -1 0]", "shear on (1 0 -1 0) along [-1 2 -1 0]"], "about": "The ideal strength is the first peak of the true stress against the engineering strain, along a path that keeps the cell's periodicity and the symmetry that the load leaves. It is an upper bound for a crystal with no defects, and real ones usually fail far below it. Each functional followed its own path in VASP 6.6.1 (a patched build). On the cases calculated so far, the main method missed its check against published measurements, most of them taken from abstracts or at second hand: a crystal's lowest limit in shear differed from the stress at an indenter's first pop-in by 38% (1.9 GPa) at the median of 22 crystals, and was the higher in 12, and the order was right in 83% of the pairs whose measurements differ by over 30%."}], "members": [{"member": "tension along [0 0 0 1]", "r2SCAN": 6.6, "PBEsol": 7.5, "RPBE": 6.2}, {"member": "tension along [1 0 -1 0]", "note": "In r²SCAN the path becomes unstable at about 13.7% strain and 5.97 GPa, which is 81% of its highest stress, by a soft phonon at q = (0.5, 0, 0). Beyond that the crystal would leave this path. It may fail there, or turn into a less symmetric form that carries more, which wasn't followed.", "r2SCAN": 22.5, "PBEsol": 22.5, "RPBE": 22.5}, {"member": "tension along [2 -1 -1 0]", "note": "In r²SCAN the path becomes unstable at about 10.2% strain and 4.43 GPa, which is 57% of its highest stress, by a soft phonon at q = (0.5, 0, 0). Beyond that the crystal would leave this path. It may fail there, or turn into a less symmetric form that carries more, which wasn't followed. In r²SCAN the structure changes abruptly, or the stress dips, just past 15.0% strain and 5.48 GPa, so its highest stress may be another form's. In RPBE the structure changes abruptly, or the stress dips, just past 15.0% strain and 4.02 GPa, so its highest stress may be another form's.", "PBEsol": 45.0}, {"member": "shear on (0 0 0 1) along [1 -1 0 0]", "r2SCAN": 13.0, "PBEsol": 14.0, "RPBE": 13.1}, {"member": "shear on (0 0 0 1) along [2 -1 -1 0]", "note": "In r²SCAN the path becomes unstable at very roughly 15.0% strain and 3.34 GPa, which is 86% of its highest stress, by a long elastic wave that runs along about (-0.1, 0, 1) in x, y and z and moves the atoms along (0, -1, 0), or else by a phonon at Γ, which is imaginary in the same test. The tests place it only between 3.22 and 3.61 GPa. Beyond that the crystal would leave this path. It may fail there, or turn into a less symmetric form that carries more, which wasn't followed.", "r2SCAN": 22.4, "PBEsol": 22.8, "RPBE": 21.0}, {"member": "shear on (1 0 -1 0) along [-1 2 -1 0]", "note": "In r²SCAN the path becomes unstable at about 30.1% strain and 3.19 GPa, which is 98% of its highest stress, by a soft phonon at q = (0.667, -0.333, 0). Beyond that the crystal would leave this path. It may fail there, or turn into a less symmetric form that carries more, which wasn't followed. In RPBE the structure changes abruptly, or the stress dips, just past 21.0% strain and 1.81 GPa, so its highest stress may be another form's.", "r2SCAN": 31.5, "PBEsol": 35.0, "RPBE": 32.6}]}]}